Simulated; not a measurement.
{"formula": "Ra2ThS4", "space_group": "Pbam", "property": "band gap", "method": {"name": "HSE06, without phonons or spin–orbit coupling, but for the values that name the coupling", "program": "dft", "known_error": "In our tests on 150 semiconductors to which it gave 1 to 4 eV, HSE06 missed the measured gap by 0.3 eV on average, and was up to about 1 eV too narrow in ionic ones."}, "notes": ["The change that spin–orbit coupling makes to the gap is from HSE06 made self-consistent with it.", "The remaining notes are on the crystal's structure and ground state.", "Nearly all the compounds of Ra from which the hull is built are copies of like elements' compounds, so a missing competing phase is likelier than usual."], "structure": {"cell": {"a": 7.933, "b": 12.807, "c": 4.419}, "sites": [["Ra", "4g", 0.0762, 0.3199, 0], ["Th", "2b", 0, 0, 0.5], ["S", "4g", 0.2146, 0.0504, 0], ["S", "4h", 0.135, 0.8038, 0.5]], "relaxed_in": "r²SCAN+rVV10", "starting_structure": "a guess, made by putting other elements into another crystal's structure, with its cell estimated from like compounds, by learned potentials and a fit to DFT's volumes"}, "values": {"band_gap_eV": 3.47, "gap_type": "direct", "valence_top_at": "Γ", "conduction_bottom_at": "Γ", "least_direct_gap_eV": 3.47, "band_gap_with_spin_orbit_eV": 3.44, "least_direct_gap_with_spin_orbit_eV": 3.44}, "ground_state": {"method": "r²SCAN+rVV10", "program": "dft", "energy_above_hull_meV_per_atom": 13, "band_gap_eV": 2.91, "band_gap_with_spin_orbit_eV": 2.83, "magnetic_order": "none"}, "run_times": {"this_property": ["HSE06 single point with band energies, 2 runs (14 atoms): 22 s (18 k-points, bands at 1 k-point) and 33 s (30 k-points, bands at 8 k-points) on 32 vCPUs (Intel Xeon).", "HSE06+SOC single point with band energies (14 atoms, 18 k-points, bands at 1 k-point): 72 min on 32 vCPUs (Intel Xeon).", "Together these used 39 vCPU-hours."]}}